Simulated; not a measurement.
{"film": "amorphous InGaZnO₄ of low density (4.75 g/cm³)", "defect": "two H in an oxygen vacancy", "series": "Pairs of H in oxygen vacancies in amorphous InGaZnO₄ of low density (4.75 g/cm³), from site to site", "method": "Plane-wave PAW DFT in our DFT code, at the one k-point (¼, ¼, ¼) and at the film's own fixed lattice. r²SCAN found the structures, with the middle of a smooth cutoff at 330 eV in the searches and then at 540 eV. HSE06, DD-PBE0 and HISS are single points at those structures, at 510 eV. DD-PBE0 has 1/ε∞ = 0.337 of exact exchange, by the film's calculated ε∞, and HISS is a double range-separated hybrid. An even number of electrons was relaxed without spin, and then tested for a lower magnetic state in r²SCAN, but in the hybrids only at saddles with a narrow gap. \"HSE06, relaxed\" is no single point, but has each structure converged again in HSE06. At each charge DFT relaxed starting structures about the site, and for a full shell that stayed there a learned potential proposed more. The lowest form at the site was taken, which needn't be the lowest in the cell. Where hops were searched, it then settled, step by step, into any lower minimum that it reaches with its electrons kept, either over less than 0.2 eV or, if that minimum is no hop away, by a way no higher than its lowest hop. Values are for the settled form unless they say otherwise. At charge 0 only forms with both H on metals were searched, and others may lie lower. At +2, which was searched less widely, the pair is H₂, or one H on metal with a hydroxyl near it. A hop moves an O or H by over 1.5 Å to another site, or changes what an H is bonded to. It keeps any trapped electrons at every minimum and saddle on its way, and in r²SCAN has a barrier back of at least 0.15 eV. Its barrier is r²SCAN's highest saddle over the start, with no zero-point energy or correction for images. Where it has several, those within 0.1 eV of that one were tested too, and some lower ones, as where its prefactor is large. Its rate adds the waiting time over any of them that lengthens the wait by a quarter or more in some method. An untested one may still be the slowest. A rate is along that one way, and counts no time in any minimum but the start. A hop's end may fall further. A single hop may be undone, so these aren't the activation energies of diffusion. Climbing-image nudged elastic bands (NEBs) ran towards the likeliest neighbouring minima. A saddle was sought at each hump, and any that converged was relaxed down both sides, until saddles, or NEBs with no hump, joined the two ends, or a few rounds had run. The lowest hops found are given, with each sort of end in turn. Rates are from harmonic transition-state theory with quantum modes and no thermal expansion, times Skodje and Truhlar's tunnelling factor for a parabolic barrier. A prefactor is one saddle's rate divided by exp(−barrier/kT), so it includes the zero-point energy, which the barrier leaves out. Every method's rate has r²SCAN's prefactor, in which any other mode within 15 cm⁻¹ of zero counts as 15. The modes are the whole cell's, at the lower cutoff. Structures and charges are r²SCAN's. In, Ga and Zn count as bonded to O within 2.65, 2.35 and 2.5 Å, and to H within 2.45, 2.2 and 2.25. A bond to O is broken or made if it passes that by 0.15 Å on both sides. Coordinates are in Å from the O, the vacant site, the H or the middle of two H.", "film's_making": "The film is modelled by 8 cubic, periodic and stoichiometric cells of 168 atoms, with no surface and no hydrogen of their own. A learned potential cooled each from a melt, at 10 K/ps from 1,900 to 700 K, in a swollen box that it then released, which left it less dense, with wider voids. r²SCAN relaxed the cells to zero pressure, though a cube keeps a shear stress of about 1 GPa, and aged them: it put a vacancy (neutral, and +2) or a proton at each O, or a hydride beside each metal atom, relaxed, undid that and relaxed again, and kept any form that was over 0.04 eV lower with no O–O or metal–metal bond. A wider search can still find lower ones. A sputtered or ALD film isn't made so, and its structure may differ.", "known_errors": "At 34 sites r²SCAN's search was repeated with twice the effort and another seed. Of their 50 lowest barriers, 37 stayed within 0.05 eV. The rest moved by a median of 24%, and three several-fold, mostly as the defect began in another form. At the full cutoff and with opposite finite differences, 12 hops' r²SCAN prefactors moved by 0.08 of a decade (root mean square; 20%), but the harmonic approximation itself wasn't tested. Converged again in cells eight times as large, in r²SCAN at the lower cutoff, 61 barriers moved by 0.10 eV (root mean square; 12% of their mean), and most where the defect rearranges the film widely. Nine more had saddles whose filled level lay over r²SCAN's conduction edge or within 0.3 eV of it, and at least four of those ionised. Even with their electrons kept at the defect, the nine fell by 25% on average (17% in HSE06 at those structures), and two by over 75%. At the same structures, 31 r²SCAN barriers differed in VASP by 0.05 eV (root mean square; 6%). Against the RPA at the same structures, 36 barriers of defects with H were on average 12% lower in r²SCAN, and 7 to 8% in HSE06 and DD-PBE0, while HISS's scattered by 12%. For 24 of bare vacancies, the root mean square difference was 5% in HSE06 and DD-PBE0, 10% in r²SCAN and 14% in HISS.", "lab_check": "We found no measured barrier or rate that is known to be this defect's, so these values are unchecked. Models of films' anneals and transistors' drift that were built on like calculations have missed their tests against measurements.", "cell": {"atoms": "In24 Ga24 Zn24 O96", "side_Å": 13.84, "film's_density_g/cm³": 4.75}, "site": "cell 6, site 102 (In2GaZn), an O that was chosen at random, apart from its cell's others", "charges": [{"charge": "0", "start": {"vacant_O_site_in_the_perfect_film": {"its_metals_(and_how_many_O_each_has)": "Ga at 1.88 Å (4 O), Zn at 2.01 Å (5 O), In at 2.26 Å (6 O), In at 2.45 Å (5 O)", "Bader_charge_e": -1.31, "electron's_potential_energy_over_the_mean_at_O_eV": -0.12}, "hydrogen_is": "two H on metals", "hydrogen": [{"nearest_O_Å": 2.526, "its_metals": "Zn at 1.84 Å (4 O), In at 2.00 Å (5 O), In at 2.07 Å (4 O)", "other_H_Å": 2.188, "Bader_charge_e": -0.49}, {"nearest_O_Å": 2.469, "its_metals": "Ga at 1.54 Å (3 O), Zn at 2.00 Å (4 O)", "other_H_Å": 2.188, "Bader_charge_e": -0.41}]}, "search": "31 relaxations at neighbouring places, 19 NEBs and 26 saddles", "ionising": "It can give electrons to the conduction band, as it becomes one H on metal and a hydroxyl. In r²SCAN the lowest such way found has its top 1.37 eV over the start. That is only an upper bound, and has no rate, since the band lies well over its true edge at this k-point.", "hops": [{"hop": "H moves among the metals", "saddles_on_the_way": 1, "H_moves_Å": [4.48, 0.66], "film's_change": {"furthest_move": "In by 0.96 Å", "move_over_0.5_Å": "1 In and 1 O", "bonds_broken": "1 In–O", "bonds_made": "1 Zn–O"}, "saddle": {"its_unstable_mode_moves_most": "H", "hydrogen": [{"nearest_O_Å": 2.425, "its_metals": "In at 1.79 Å (4 O)", "other_H_Å": 3.186, "Bader_charge_e": -0.37}, {"nearest_O_Å": 2.487, "its_metals": "Ga at 1.58 Å (3 O), Zn at 2.00 Å (4 O)", "other_H_Å": 3.186, "Bader_charge_e": -0.44}], "atoms_within_3.5_Å_of_the_moving_H_xyz": "H 0.00 0.00 0.00; In -0.33 0.70 1.62; O -2.30 0.38 0.65; O 1.85 0.90 1.45; Zn 2.56 0.59 -0.25; O 2.15 -0.57 -1.75; In -2.44 1.09 -1.27; O -1.00 0.78 -2.80; H -0.05 3.18 -0.20; In 0.97 0.48 -3.08", "imaginary_wavenumber_cm⁻¹": 172}, "end": {"hydrogen_is": "two H on metals", "hydrogen": [{"nearest_O_Å": 3.107, "its_metals": "In at 1.72 Å (3 O)", "other_H_Å": 5.406, "Bader_charge_e": -0.32}, {"nearest_O_Å": 2.454, "its_metals": "Ga at 1.58 Å (3 O), Zn at 2.05 Å (4 O)", "other_H_Å": 5.406, "Bader_charge_e": -0.42}]}, "end_over_the_start_eV": {"r²SCAN": 0.12, "HSE06": 0.01, "DD-PBE0": 0.01, "HISS": -0.02, "HSE06, relaxed": 0.0}, "barrier_eV": {"r²SCAN": 1.02, "HSE06": 1.04, "DD-PBE0": 1.09, "HISS": 1.14, "HSE06, relaxed": 1.03}, "barrier's_range_across_methods": {"eV": 0.12, "percent_of_their_mean": 11}, "repeats": [{"method": "r²SCAN in VASP 6.6.1, with its usual PAW potentials (In_d, Ga_d, Zn, O and H), at 600 eV and at the same k-point and structures. Where a filled level lies within 0.5 eV of the conduction edge, the lower of a singlet and a triplet is taken. A charged cell's PBEsol start warns of BRMIX, as it begins from neutral atoms.", "barrier_eV": 1.03}], "zero-point_change_eV": -0.04, "rates": {"100 °C": {"prefactor_THz": 46.0, "log10_of_the_rate_per_second": {"r²SCAN": -0.1, "HSE06": -0.4, "DD-PBE0": -1.1, "HISS": -1.7, "HSE06, relaxed": -0.3}, "range_in_decades": 1.6, "H's_rate_over_D's": 1.4}, "250 °C": {"prefactor_THz": 40.0, "log10_of_the_rate_per_second": {"r²SCAN": 3.8, "HSE06": 3.6, "DD-PBE0": 3.1, "HISS": 2.6, "HSE06, relaxed": 3.6}, "range_in_decades": 1.2, "H's_rate_over_D's": 1.3}, "400 °C": {"prefactor_THz": 37.0, "log10_of_the_rate_per_second": {"r²SCAN": 6.0, "HSE06": 5.8, "DD-PBE0": 5.4, "HISS": 5.0, "HSE06, relaxed": 5.8}, "range_in_decades": 0.9, "H's_rate_over_D's": 1.3}}}, {"hop": "from two H on metals to one H on metal and a hydroxyl", "saddles_on_the_way": 2, "at_the_highest": "a rearrangement on the way", "H_moves_Å": [0.09, 3.24], "film's_change": {"furthest_move": "Zn by 0.69 Å", "move_over_0.5_Å": "1 Zn"}, "saddle": {"its_unstable_mode_moves_most": "H", "hydrogen": [{"nearest_O_Å": 2.561, "its_metals": "Zn at 1.74 Å (3 O), In at 2.17 Å (5 O), In at 2.18 Å (4 O)", "other_H_Å": 1.931, "Bader_charge_e": -0.5}, {"nearest_O_Å": 0.977, "next_O_Å": 2.71, "between_those_O_Å": 2.74, "nearest_O's_metals": "Ga at 1.88 Å (5 O), In at 2.17 Å (5 O)", "other_H_Å": 1.931, "Bader_charge_e": 0.53}], "atoms_within_3.5_Å_of_the_moving_H_xyz": "H 0.00 0.00 0.00; O -0.67 0.68 -0.21; H 0.29 -1.76 0.74; Zn 0.48 -0.55 1.98; Ga -0.55 0.61 -2.08; In 0.14 2.57 0.51; O -1.14 -1.19 -2.15; O 0.31 1.41 2.32; Ga 2.77 -0.38 -0.58; In -0.73 -2.83 -0.85; O 0.18 2.75 -1.66; O -1.22 -0.86 2.92", "imaginary_wavenumber_cm⁻¹": 265}, "end": {"hydrogen_is": "one H on metal and a hydroxyl", "hydrogen": [{"nearest_O_Å": 2.53, "its_metals": "Zn at 1.83 Å (2 O), In at 1.96 Å (5 O), In at 2.14 Å (4 O)", "other_H_Å": 2.684, "Bader_charge_e": -0.49}, {"nearest_O_Å": 0.966, "next_O_Å": 2.68, "between_those_O_Å": 2.8, "nearest_O's_metals": "Ga at 1.89 Å (5 O), In at 2.24 Å (5 O)", "other_H_Å": 2.684, "Bader_charge_e": 0.58}], "trapped_electrons": {"of_the_highest_filled_level": "Ga with 3 O has 25% (and gains 0.82 e), Zn with 2 O has 15% (and gains 0.41 e)", "closest_of_those_metals": "Ga–Zn at 2.56 Å, against 3.20 in the perfect film"}}, "end_over_the_start_eV": {"r²SCAN": 0.75, "HSE06": 0.78, "DD-PBE0": 0.89, "HISS": 1.01, "HSE06, relaxed": 0.77}, "barrier_eV": {"r²SCAN": 1.1, "HSE06": 1.12, "DD-PBE0": 1.25, "HISS": 1.38, "HSE06, relaxed": 1.11}, "barrier's_range_across_methods": {"eV": 0.28, "percent_of_their_mean": 23}, "zero-point_change_eV": 0.04, "rates": {"100 °C": {"prefactor_THz": 6.6, "log10_of_the_rate_per_second": {"HSE06": -2.3, "DD-PBE0": -4.0, "HISS": -5.9, "HSE06, relaxed": -2.2}, "range_in_decades": 3.6, "H's_rate_over_D's": 0.6}, "250 °C": {"prefactor_THz": 12.0, "log10_of_the_rate_per_second": {"HSE06": 2.3, "DD-PBE0": 1.1, "HISS": -0.2, "HSE06, relaxed": 2.4}, "range_in_decades": 2.6, "H's_rate_over_D's": 0.7}, "400 °C": {"prefactor_THz": 17.0, "log10_of_the_rate_per_second": {"HSE06": 4.8, "DD-PBE0": 3.9, "HISS": 2.9, "HSE06, relaxed": 4.9}, "range_in_decades": 2.0, "H's_rate_over_D's": 0.8}}, "notes": ["At the saddle, in r²SCAN, the highest filled level lies over the conduction edge or within 0.3 eV of it, so in a larger cell the band may take its electrons."]}, {"hop": "H moves among the metals", "saddles_on_the_way": 1, "H_moves_Å": [3.95, 0.7], "film's_change": {"furthest_move": "Zn by 0.58 Å", "move_over_0.5_Å": "1 Zn"}, "saddle": {"its_unstable_mode_moves_most": "H", "hydrogen": [{"nearest_O_Å": 2.304, "its_metals": "In at 1.86 Å (4 O), Zn at 2.07 Å (4 O)", "other_H_Å": 3.695, "Bader_charge_e": -0.41}, {"nearest_O_Å": 2.444, "its_metals": "Ga at 1.57 Å (3 O), Zn at 2.15 Å (4 O)", "other_H_Å": 3.695, "Bader_charge_e": -0.42}], "atoms_within_3.5_Å_of_the_moving_H_xyz": "H 0.00 0.00 0.00; In 1.79 -0.50 -0.06; Zn -0.42 0.37 1.99; Zn -1.26 -1.54 -1.14; O -0.35 2.16 0.72; Zn -1.85 1.42 -0.26; O 0.60 -1.58 -1.65; O 1.31 -0.57 2.04; O -1.64 0.42 -1.86; O -2.28 0.24 1.35; Zn 1.20 2.57 -0.43; O 2.49 1.59 0.70; In 0.14 -0.31 -3.19", "imaginary_wavenumber_cm⁻¹": 272}, "end": {"hydrogen_is": "two H on metals", "hydrogen": [{"nearest_O_Å": 2.532, "its_metals": "Zn at 1.63 Å (3 O), Zn at 1.93 Å (4 O)", "other_H_Å": 5.444, "Bader_charge_e": -0.4}, {"nearest_O_Å": 2.482, "its_metals": "Ga at 1.58 Å (3 O), Zn at 2.04 Å (4 O)", "other_H_Å": 5.444, "Bader_charge_e": -0.43}]}, "end_over_the_start_eV": {"r²SCAN": 0.65, "HSE06": 0.66, "DD-PBE0": 0.7, "HISS": 0.74, "HSE06, relaxed": 0.65}, "barrier_eV": {"r²SCAN": 1.43, "HSE06": 1.4, "DD-PBE0": 1.47, "HISS": 1.56, "HSE06, relaxed": 1.39}, "barrier's_range_across_methods": {"eV": 0.17, "percent_of_their_mean": 12}, "zero-point_change_eV": -0.05, "rates": {"100 °C": {"prefactor_THz": 73.0, "log10_of_the_rate_per_second": {"r²SCAN": -5.5, "HSE06": -5.0, "DD-PBE0": -6.0, "HISS": -7.2, "HSE06, relaxed": -4.9}, "range_in_decades": 2.3, "H's_rate_over_D's": 1.4}, "250 °C": {"prefactor_THz": 59.0, "log10_of_the_rate_per_second": {"r²SCAN": 0.0, "HSE06": 0.3, "DD-PBE0": -0.4, "HISS": -1.3, "HSE06, relaxed": 0.4}, "range_in_decades": 1.6, "H's_rate_over_D's": 1.4}, "400 °C": {"prefactor_THz": 54.0, "log10_of_the_rate_per_second": {"r²SCAN": 3.0, "HSE06": 3.3, "DD-PBE0": 2.7, "HISS": 2.0, "HSE06, relaxed": 3.3}, "range_in_decades": 1.3, "H's_rate_over_D's": 1.3}}}]}], "note_on_the_runs": "A run of rough relaxations has up to four, with the time of all and the steps of the longest.", "run_times": ["rough r²SCAN relaxations of a search, in our DFT code, 8 runs (169 atoms): 316 to 895 s each on 8 vCPUs (AMD EPYC).", "rough r²SCAN bands, with their saddles and descents, in our DFT code, 19 runs (169 atoms): 417 to 2,631 s each on 8 vCPUs (AMD EPYC).", "r²SCAN saddle search and single point, in our DFT code, 4 runs (169 atoms): 346 to 414 s each on 8 vCPUs (AMD EPYC).", "single points in HSE06, DD-PBE0, HISS, with the search for lower states, in our DFT code, 6 runs (169 atoms): 43 to 156 s each on one H200.", "HSE06 saddle search and single point, in our DFT code, 2 runs (169 atoms): 32 to 34 s each on one H200.", "r²SCAN relaxation and single point, in our DFT code, 3 runs (169 atoms): 321 to 470 s each on 8 vCPUs (AMD EPYC).", "HSE06 relaxation and single point, in our DFT code, 3 runs (169 atoms): 24 to 44 s each on one H200.", "the whole cell's rough r²SCAN force constants, by finite differences, in our DFT code, 4 runs (169 atoms): 199 to 218 s each on one H200.", "HSE06 saddle search and single point, in our DFT code (169 atoms): 38 s on one H100."]}